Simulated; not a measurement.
{"material": "R-3m RbSmSe₂(10-14) on I-43m Li₃NbO₄(110)", "family": "junctions of semiconductors and insulators", "design": {"substrate": "Li3NbO4", "film": "RbSmSe2", "fit": 1}, "method": "One abrupt interface between two stoichiometric slabs in vacuum, at 0 K, with the film strained to the substrate. Indices are on the axes of each space group's standard setting. Each crystal was relaxed beforehand in r²SCAN+rVV10 in VASP. The learned potential PET-MAD ranked its faces and endings, and with D3 chose the arrangement, and but for magnetic metals and some other magnets set the film's thinning and inner displacements and each slab's far face, which DFT holds as they are. r²SCAN+rVV10 in our DFT code (PAW, 480 eV, dipole correction) relaxed up to 6 Å on each side of the interface, and the same atoms of each slab alone, for up to three pairs of endings. The values are those of the pair with the highest work of separation less the cost of its two cuts, which is the potential's less what the bare slabs gain in DFT. Band edges are those of the unstrained bulk crystals in HSE06, plus any spin–orbit shift from r²SCAN in VASP, lined up by the atoms' potentials in each slab's middle, and followed to the interface along any field there.", "check_against_measurements": {"summary": "The valence offsets were compared with published measurements on 103 pairs, whatever face was measured, and the conduction offsets on 40, many of them derived from measured gaps. They were 0.91 and 0.93 eV off (root mean square). Half of the valence offsets were within 0.38 eV, but 19 missed by over 1 eV, and the worst by 3.9 eV. Sorted afterwards, those with a face that is said to be made neutral by a partly filled plane, or with a warning of a field, did no better than predicting no change, and those with a gap of over 6 eV were about 1.2 eV off. The work and the dipole are unchecked. About a fifth of the library was added after this comparison: most of its magnets, ordered alloys and semimetals, every crystal of over 24 atoms, and those with Pr, Nd or a noble gas.", "properties": {"valence offset": {"bar": "missed, with a mean error in a change of 0.92 eV, against a bar of 0.35 and 1.76 for predicting no change", "least_change_taken_as_resolved": "0.95 eV"}, "conduction offset": {"bar": "missed, with a mean error in a change of 0.70 eV, against a bar of 0.35 and 1.42 for predicting no change", "least_change_taken_as_resolved": "0.95 eV"}}}, "known_limit": "Where our DFT code holds a lanthanide's 4f shell in the core, it uses pslibrary's PAW files with an added f projector. That projector was set by agreement with VASP, so a repeat in VASP isn't wholly independent.", "warnings": ["The 4f electrons of Sm are held in the core, as for a trivalent atom, by pslibrary's PAW files with an added f projector that was set by agreement with VASP.", "Only those faces of Li₃NbO₄ that have small cells were tried, so it may have one of lower energy.", "Nothing tests how far the two crystals would react in time, or whether this interface could be grown. Other faces, endings or oxygen contents can give very different values."], "caution": "Some of these results are doubtful; see the notes after them.", "substrate": {"formula": "Li3NbO4", "space_group": "I-43m", "lattice_lengths_A": [8.359, 8.359, 8.359], "face": "(110)", "cells_in_the_ending": 1, "outer_planes_before_relaxing": "Li₂O₂, Li₃NbO₃ at 1.4 Å, O at 1.5 Å, Li₂Nb₂O₄ at 2.9 Å (the cut goes through a plane of Li₄O₄, and leaves it partly filled, with Li₂O₂)", "on_the_relaxed_bare_face": "each element's outermost atom lies at a depth of 0.0 Å for O, 0.2 Å for Li and 1.0 Å for Nb", "hse06_gap_eV": 5.48, "r2scan_rvv10_gap_without_spin_orbit_coupling_eV": 4.44, "spin_orbit_coupling_included": true, "bare_ionisation_energy_eV": 7.25, "bare_electron_affinity_eV": 1.77}, "film": {"formula": "RbSmSe2", "space_group": "R-3m", "lattice_lengths_A": [4.289, 4.289, 23.726], "face": "(10-14)", "cells_in_the_ending": 1, "outer_planes_before_relaxing": "RbSmSe, Se at 0.4 Å", "on_the_relaxed_bare_face": "each element's outermost atom lies at a depth of 0.0 Å for Rb, 0.1 Å for Se and 0.6 Å for Sm", "note": "The lattice lengths are the unstrained crystal's, and the bare levels the strained film's.", "hse06_gap_eV": 2.51, "r2scan_rvv10_gap_without_spin_orbit_coupling_eV": 2.19, "spin_orbit_coupling_included": true, "bare_ionisation_energy_eV": 4.63, "bare_electron_affinity_eV": 2.12}, "fit": "4 cells of RbSmSe₂(10-14) on 3 of Li₃NbO₄(110), with [1-210] along [001], in 148.2 Å² and 384 atoms; the film is strained by −2.5% and −5.0% in the plane and +1.5% along its normal", "values": {"valence_offset_eV": 2.74, "conduction_offset_eV": -0.24, "work_of_separation_J_per_m2": 0.61, "shortest_distance_across_A": 2.33, "interface_dipole_eV": 0.11, "alignment": "straddling (type I), with the lower conduction edge in RbSmSe₂ and the higher valence edge in RbSmSe₂"}, "standard_errors": {}, "definitions": {"valence_offset_eV": "The film's valence edge less the substrate's.", "conduction_offset_eV": "The film's conduction edge less the substrate's.", "work_of_separation_J_per_m2": "The energy to part the interface into two relaxed slabs, with the film still strained.", "shortest_distance_across_A": "The shortest distance between an atom of the substrate and one of the film.", "interface_dipole_eV": "How far joining raises the film's levels against the substrate's, from where a common vacuum level puts them."}, "search": ["the learned potential PET-MAD, with D3's dispersion, relaxed 48 placings of 2 pairs of endings, and has a work of separation of 0.75 J/m² for this one", "Li₃NbO₄ ends, before relaxing and in one cell of its face, in Li₂O₂, Li₃NbO₃ at 1.4 Å, O at 1.5 Å, Li₂Nb₂O₄ at 2.9 Å (the cut goes through a plane of Li₄O₄, and leaves it partly filled, with Li₂O₂)", "RbSmSe₂ ends, before relaxing and in one cell of its face, in RbSmSe, Se at 0.4 Å", "the potential has no spin, and was given Y in place of Sm"], "other_endings": ["in the same DFT with Li₃NbO₄ ending in Li₂O₂, Li₃NbO₃ at 1.5 Å, O at 1.7 Å (the cut goes through a plane of Li₄O₄, and leaves it partly filled, with Li₂O₂), which ranks 0.06 J/m² behind: valence offset +2.72 eV, conduction offset −0.25 eV, dipole +0.08 eV and work of separation 0.66 J/m², with a bare ionisation energy of 7.27 eV for Li₃NbO₄ and Sm–O nearest across (its joined cell's furthest atom, of Li, moved 0.50 Å)"], "bonding": "shortest distance across 2.33 Å (Sm–O, the film's atom first); contacts within 1.17 times their covalent radii and 0.7 Å of both atoms' shortest: Sm–O 1.3 per nm² at 2.33–2.34 Å, Se–Li 4.0 per nm² at 2.51–2.88 Å, Rb–O 2.7 per nm² at 2.81–2.96 Å, Rb–Li 1.3 per nm² at 3.40–3.65 Å, Rb–Nb 0.7 per nm² at 3.57 Å", "structure": {"cell_A": [[4.826, 6.825, 0.0], [-16.892, 6.825, 0.0], [0.0, 0.0, 50.4]], "symbols": "O O Li Li Nb Li Li O Li O O O Li Li Nb Nb O O O O O O O Li O Li Li Nb Li Li O O O O Li Li Nb Li Li O Li O O O Li Li Nb Nb O O O O O O O Li O Li Li Nb Li Li O O O O Li Li Nb Li Li O Li O O O Li Li Nb Nb O O O O O O O Li O Li Li Nb Li Li O O O O Li Li Nb Li Li O Li O O O Li Li Nb Nb O O O O O O O Li O Li Li Nb Li Li O O O O Li Li Nb Li Li O Li O O O Li Li Nb Nb O O O O O O O Li O Li Li Nb Li Li O O O O Li Li Nb Li Li O Li O O O Li Li Nb Nb O O O O O O O Li O Li Li Nb Li Li O O O O Li Li Nb Li Li O Li O O O Li Li Nb Nb O O O O O O O Li O Li Li Nb Li Li O O O O Li Li Nb Li Li O Li O O O Li Li Nb Nb O O O O O O O Li O Li Li Nb Li Li O O O O Li Li Nb Li Li O Li O O O Li Li Nb Nb O O O O O O O Li O Li Li Nb Li Li O O Se Rb Sm Se Se Rb Sm Se Se Rb Sm Se Se Rb Sm Se Se Rb Sm Se Se Rb Sm Se Se Rb Sm Se Se Rb Sm Se Se Rb Sm Se Se Rb Sm Se Se Rb Sm Se Se Rb Sm Se Se Rb Sm Se Se Rb Sm Se Se Rb Sm Se Se Rb Sm Se Se Rb Sm Se Se Rb Sm Se Se Rb Sm Se Se Rb Sm Se Se Rb Sm Se Se Rb Sm Se Se Rb Sm Se Se Rb Sm Se", "substrate_atoms": 288, "positions_from_the_learned_potential_A": [[-11.54, 6.77, 7.21], [-9.07, 5.03, 7.2], [-5.15, 10.25, 7.42], [-12.74, 5.38, 7.42], [-10.26, 5.96, 8.22], [-5.29, 7.61, 8.68], [-10.36, 11.19, 8.68], [-6.6, 11.14, 8.44], [-7.69, 9.6, 8.88], [-4.24, 9.33, 8.71], [-13.91, 5.94, 8.71], [-9.1, 7.61, 8.73], [-7.85, 11.83, 10.06], [-5.53, 10.19, 10.06], [-7.62, 6.81, 10.06], [-10.34, 8.74, 10.06], [-4.06, 6.83, 10.05], [-11.51, 12.1, 10.05], [-9.09, 10.16, 10.02], [-6.69, 8.47, 10.02], [-9.1, 7.6, 11.42], [-13.95, 6.02, 11.5], [-4.15, 9.33, 11.5], [-7.75, 9.51, 11.51], [-6.58, 11.17, 11.49], [-10.17, 11.08, 11.69], [-5.48, 7.76, 11.69], [-10.33, 5.87, 11.71], [-7.97, 12.0, 12.92], [-5.34, 10.13, 12.92], [-9.09, 5.16, 12.93], [-11.41, 6.81, 12.93], [-9.0, 10.22, 13.08], [-6.67, 8.58, 13.08], [-14.99, 6.72, 13.09], [-3.15, 8.58, 13.09], [-7.92, 9.28, 14.29], [-10.31, 11.17, 14.34], [-5.34, 7.66, 14.34], [-9.0, 7.75, 14.5], [-10.16, 6.1, 14.53], [-13.82, 5.92, 14.54], [-4.29, 9.42, 14.54], [-6.69, 11.02, 14.61], [-3.07, 8.37, 15.96], [-15.21, 6.72, 15.96], [-5.2, 10.24, 15.96], [-12.75, 5.34, 15.96], [-8.89, 10.24, 15.96], [-6.69, 8.68, 15.96], [-11.5, 6.74, 15.96], [-9.12, 5.06, 15.96], [-6.69, 11.02, 17.31], [-4.29, 9.42, 17.38], [-13.82, 5.92, 17.38], [-10.16, 6.1, 17.39], [-9.0, 7.75, 17.42], [-5.34, 7.66, 17.57], [-10.31, 11.17, 17.57], [-7.92, 9.28, 17.63], [-3.15, 8.58, 18.83], [-14.99, 6.72, 18.83], [-6.67, 8.58, 18.84], [-9.0, 10.22, 18.84], [-11.41, 6.81, 18.99], [-9.09, 5.16, 18.99], [-5.34, 10.13, 19.0], [-7.97, 12.0, 19.0], [-10.33, 5.87, 20.2], [-5.48, 7.76, 20.2], [-10.17, 11.08, 20.22], [-6.58, 11.17, 20.42], [-7.76, 9.51, 20.41], [-4.16, 9.33, 20.43], [-13.95, 6.02, 20.43], [-9.1, 7.6, 20.52], [-7.85, 11.83, 21.85], [-5.56, 10.19, 21.84], [-14.84, 6.82, 21.87], [-10.34, 8.74, 21.87], [-4.08, 6.82, 21.88], [-11.5, 12.08, 21.86], [-9.08, 10.16, 21.94], [-6.7, 8.47, 21.94], [-9.1, 7.59, 23.2], [-13.89, 5.95, 23.22], [-4.26, 9.33, 23.21], [-7.73, 9.55, 23.13], [-6.57, 11.22, 23.34], [-10.34, 11.21, 23.23], [-5.34, 7.63, 23.19], [-10.24, 5.94, 23.65], [-12.75, 5.27, 24.55], [-5.3, 10.25, 24.5], [-9.05, 4.98, 24.62], [-11.55, 6.74, 24.81], [2.94, 6.77, 7.21], [-11.49, 11.85, 7.2], [-12.39, 10.25, 7.42], [1.74, 5.38, 7.42], [-12.67, 12.79, 8.22], [-12.53, 7.61, 8.68], [-0.71, 4.37, 8.68], [-13.84, 11.14, 8.44], [-14.93, 9.6, 8.88], [-11.47, 9.33, 8.71], [0.56, 5.94, 8.71], [-16.34, 7.61, 8.73], [1.8, 5.01, 10.06], [-12.77, 10.19, 10.06], [-14.86, 6.81, 10.06], [-0.69, 1.91, 10.06], [-11.3, 6.83, 10.05], [-1.86, 5.27, 10.05], [0.56, 3.34, 10.02], [-13.93, 8.47, 10.02], [-16.34, 7.6, 11.42], [0.53, 6.02, 11.5], [-11.39, 9.33, 11.5], [-14.99, 9.51, 11.51], [-13.82, 11.17, 11.49], [-0.52, 4.25, 11.69], [-12.71, 7.76, 11.69], [4.15, 5.87, 11.71], [1.68, 5.17, 12.92], [-12.58, 10.13, 12.92], [-11.5, 11.99, 12.93], [3.07, 6.81, 12.93], [0.66, 3.39, 13.08], [-13.91, 8.58, 13.08], [-0.51, 6.72, 13.09], [-10.39, 8.58, 13.09], [1.73, 2.45, 14.29], [-0.66, 4.34, 14.34], [-12.58, 7.66, 14.34], [-16.24, 7.75, 14.5], [4.31, 6.1, 14.53], [0.66, 5.92, 14.54], [-11.53, 9.42, 14.54], [-13.93, 11.02, 14.61], [-10.31, 8.37, 15.96], [-0.73, 6.72, 15.96], [-12.44, 10.24, 15.96], [1.73, 5.34, 15.96], [0.76, 3.41, 15.96], [-13.93, 8.68, 15.96], [2.98, 6.74, 15.96], [-11.53, 11.88, 15.96], [2.96, 4.19, 17.31], [-11.53, 9.42, 17.38], [0.66, 5.92, 17.38], [4.31, 6.1, 17.39], [0.66, 0.93, 17.42], [-12.58, 7.66, 17.57], [-0.66, 4.34, 17.57], [1.73, 2.45, 17.63], [-10.39, 8.58, 18.83], [-0.51, 6.72, 18.83], [-13.91, 8.58, 18.84], [0.66, 3.39, 18.84], [3.07, 6.81, 18.99], [-11.5, 11.99, 18.99], [-12.58, 10.13, 19.0], [1.68, 5.17, 19.0], [4.15, 5.87, 20.2], [-12.73, 7.76, 20.22], [-0.5, 4.23, 20.21], [-13.82, 11.17, 20.44], [-14.99, 9.51, 20.39], [-11.39, 9.33, 20.43], [0.51, 6.02, 20.44], [-16.33, 7.6, 20.51], [1.77, 5.01, 21.84], [-12.76, 10.16, 21.85], [-0.38, 6.82, 21.88], [-0.66, 1.92, 21.87], [-11.3, 6.84, 21.9], [-1.88, 5.27, 21.91], [0.57, 3.35, 21.88], [-13.91, 8.46, 21.89], [-16.32, 7.62, 23.17], [0.54, 5.93, 23.22], [-11.47, 9.32, 23.24], [-14.91, 9.61, 22.98], [-13.84, 11.1, 23.48], [-0.7, 4.36, 23.26], [-12.55, 7.61, 23.26], [-12.7, 12.7, 23.6], [1.65, 5.5, 24.64], [-12.26, 10.2, 24.68], [-11.48, 11.89, 24.7], [3.01, 6.77, 24.65], [-4.3, 6.77, 7.21], [-1.83, 5.03, 7.2], [-2.74, 3.43, 7.42], [-5.5, 5.38, 7.42], [-3.02, 5.96, 8.22], [1.95, 7.61, 8.68], [-7.95, 4.37, 8.68], [-4.18, 4.31, 8.44], [-5.28, 2.77, 8.88], [-1.82, 2.51, 8.71], [-6.68, 5.94, 8.71], [-1.86, 7.61, 8.73], [-5.44, 5.01, 10.06], [-3.12, 3.37, 10.06], [-0.38, 6.81, 10.06], [-3.1, 8.74, 10.06], [3.18, 6.83, 10.05], [-9.1, 5.27, 10.05], [-6.68, 3.34, 10.02], [0.55, 8.47, 10.02], [-1.86, 7.6, 11.42], [-6.71, 6.02, 11.5], [-1.74, 2.5, 11.5], [-5.34, 2.68, 11.51], [-4.17, 4.34, 11.49], [-7.76, 4.25, 11.69], [1.76, 7.76, 11.69], [-3.09, 5.87, 11.71], [-5.56, 5.17, 12.92], [-2.92, 3.31, 12.92], [-1.85, 5.16, 12.93], [-4.17, 6.81, 12.93], [-6.58, 3.39, 13.08], [-4.26, 1.75, 13.08], [-7.75, 6.72, 13.09], [-0.73, 1.76, 13.09], [-5.51, 2.45, 14.29], [-7.89, 4.34, 14.34], [1.9, 7.66, 14.34], [-1.76, 7.75, 14.5], [-2.92, 6.1, 14.53], [-6.58, 5.92, 14.54], [-1.88, 2.59, 14.54], [-4.28, 4.19, 14.61], [-0.66, 1.55, 15.96], [-7.97, 6.72, 15.96], [-2.78, 3.41, 15.96], [-5.51, 5.34, 15.96], [-6.48, 3.41, 15.96], [-4.28, 1.86, 15.96], [-4.26, 6.74, 15.96], [-1.88, 5.06, 15.96], [-4.28, 4.19, 17.31], [-1.88, 2.59, 17.38], [-6.58, 5.92, 17.38], [-2.92, 6.1, 17.39], [-1.76, 7.75, 17.42], [1.9, 7.66, 17.57], [-7.89, 4.34, 17.57], [-5.51, 2.45, 17.63], [-0.73, 1.76, 18.83], [-7.75, 6.72, 18.83], [-4.26, 1.75, 18.84], [-6.58, 3.39, 18.84], [-4.17, 6.81, 18.99], [-1.85, 5.16, 18.99], [-2.92, 3.31, 19.0], [-5.56, 5.17, 19.0], [-3.09, 5.87, 20.2], [1.77, 7.76, 20.23], [-7.75, 4.24, 20.2], [-4.17, 4.34, 20.43], [-5.34, 2.68, 20.41], [-1.73, 2.5, 20.43], [-6.71, 6.02, 20.43], [-1.87, 7.6, 20.52], [-5.46, 5.01, 21.83], [-3.09, 3.37, 21.86], [-7.61, 6.81, 21.87], [-3.11, 8.74, 21.87], [3.18, 6.83, 21.86], [-9.1, 5.27, 21.88], [-6.68, 3.33, 21.91], [0.55, 8.47, 21.93], [-1.89, 7.59, 23.19], [-6.68, 5.92, 23.21], [-1.79, 2.55, 23.21], [-5.28, 2.77, 23.05], [-4.16, 4.34, 23.42], [-7.94, 4.34, 23.18], [1.98, 7.64, 23.24], [-3.1, 5.97, 23.64], [-5.5, 5.27, 24.56], [-2.7, 3.34, 24.61], [-1.94, 5.09, 24.86], [-4.37, 6.79, 24.65], [-3.78, 6.31, 43.14], [0.13, 0.98, 43.2], [-3.54, 3.58, 42.59], [1.68, 7.56, 42.59], [-3.54, 3.58, 39.83], [-6.82, 3.34, 39.77], [1.69, 7.56, 39.7], [-0.4, 1.36, 39.47], [-0.81, 4.24, 36.79], [-4.11, 3.96, 36.57], [-0.49, 1.4, 36.57], [-7.41, 3.69, 36.36], [-0.49, 1.45, 33.6], [1.04, 8.0, 33.38], [-7.41, 3.74, 33.38], [-4.68, 4.31, 33.16], [-5.11, 7.21, 30.5], [-1.08, 1.85, 30.18], [-4.75, 4.42, 30.2], [0.46, 8.4, 30.17], [-4.84, 4.34, 27.25], [-8.13, 4.22, 27.1], [0.46, 8.32, 27.44], [-1.79, 2.29, 26.9], [-13.43, 8.01, 43.14], [-4.7, 9.51, 43.2], [-8.37, 12.11, 42.59], [-7.97, 9.27, 42.59], [-8.36, 12.11, 39.83], [-11.65, 11.87, 39.77], [-7.96, 9.27, 39.7], [-5.23, 9.89, 39.47], [-10.46, 5.94, 36.79], [-13.77, 5.67, 36.57], [-5.32, 9.94, 36.57], [-12.24, 12.22, 36.36], [-5.31, 9.98, 33.6], [-8.62, 9.71, 33.38], [-12.23, 12.27, 33.38], [-14.33, 6.02, 33.16], [-14.76, 8.91, 30.5], [-5.94, 10.36, 30.13], [-14.37, 6.13, 30.22], [-9.23, 10.11, 30.14], [-14.36, 6.12, 27.39], [4.09, 5.96, 27.13], [-9.31, 10.11, 27.4], [-6.68, 10.67, 26.69], [-6.19, 2.89, 43.14], [2.54, 4.39, 43.2], [-1.13, 6.99, 42.59], [-0.73, 4.15, 42.59], [-1.13, 6.99, 39.83], [-4.41, 6.75, 39.77], [-0.72, 4.15, 39.7], [2.01, 4.77, 39.47], [1.6, 7.65, 36.79], [-1.7, 7.38, 36.57], [1.92, 4.82, 36.57], [-5.0, 7.1, 36.36], [1.93, 4.86, 33.6], [-1.38, 4.59, 33.38], [-4.99, 7.15, 33.38], [-2.27, 7.73, 33.16], [-7.51, 3.79, 30.51], [1.3, 5.2, 30.27], [-2.35, 7.78, 30.25], [-2.0, 4.99, 30.05], [-2.32, 7.9, 27.42], [-5.57, 7.57, 27.03], [-1.96, 5.09, 27.08], [0.8, 5.56, 27.02], [-11.01, 11.42, 43.14], [-7.11, 6.1, 43.2], [-10.78, 8.7, 42.59], [-10.38, 5.86, 42.59], [-10.78, 8.7, 39.83], [-14.06, 8.46, 39.77], [-10.38, 5.86, 39.7], [-7.64, 6.48, 39.47], [-8.05, 9.36, 36.79], [-11.35, 9.08, 36.57], [-7.73, 6.52, 36.57], [-14.65, 8.81, 36.36], [-7.73, 6.57, 33.6], [-11.03, 6.29, 33.38], [-14.65, 8.85, 33.38], [-11.92, 9.43, 33.16], [-12.32, 12.32, 30.52], [-8.36, 6.95, 30.27], [-12.04, 9.49, 30.24], [-11.6, 6.7, 30.03], [-12.13, 9.55, 27.31], [1.46, 2.24, 26.36], [-11.56, 6.76, 27.04], [-8.87, 7.44, 27.02]], "relaxed_positions_A": [[-11.54, 6.77, 7.21], [-9.07, 5.03, 7.2], [-5.15, 10.25, 7.42], [-12.74, 5.38, 7.42], [-10.26, 5.96, 8.22], [-5.29, 7.61, 8.68], [-10.36, 11.19, 8.68], [-6.6, 11.14, 8.44], [-7.69, 9.6, 8.88], [-4.24, 9.33, 8.71], [-13.91, 5.94, 8.71], [-9.1, 7.61, 8.73], [-7.85, 11.83, 10.06], [-5.53, 10.19, 10.06], [-7.62, 6.81, 10.06], [-10.34, 8.74, 10.06], [-4.06, 6.83, 10.05], [-11.51, 12.1, 10.05], [-9.09, 10.16, 10.02], [-6.69, 8.47, 10.02], [-9.1, 7.6, 11.42], [-13.95, 6.02, 11.5], [-4.15, 9.33, 11.5], [-7.75, 9.51, 11.51], [-6.58, 11.17, 11.49], [-10.17, 11.08, 11.69], [-5.48, 7.76, 11.69], [-10.33, 5.87, 11.71], [-7.97, 12.0, 12.92], [-5.34, 10.13, 12.92], [-9.09, 5.16, 12.93], [-11.41, 6.81, 12.93], [-9.0, 10.22, 13.08], [-6.67, 8.58, 13.08], [-14.99, 6.72, 13.09], [-3.15, 8.58, 13.09], [-7.92, 9.28, 14.29], [-10.31, 11.17, 14.34], [-5.34, 7.66, 14.34], [-9.0, 7.75, 14.5], [-10.16, 6.1, 14.53], [-13.82, 5.92, 14.54], [-4.29, 9.42, 14.54], [-6.69, 11.02, 14.61], [-3.07, 8.37, 15.96], [-15.21, 6.72, 15.96], [-5.2, 10.24, 15.96], [-12.75, 5.34, 15.96], [-8.89, 10.24, 15.96], [-6.69, 8.68, 15.96], [-11.5, 6.74, 15.96], [-9.12, 5.06, 15.96], [-6.69, 11.02, 17.31], [-4.29, 9.42, 17.38], [-13.82, 5.92, 17.38], [-10.16, 6.1, 17.39], [-9.0, 7.75, 17.42], [-5.34, 7.66, 17.57], [-10.31, 11.17, 17.57], [-7.92, 9.28, 17.63], [-3.15, 8.58, 18.83], [-14.99, 6.72, 18.83], [-6.67, 8.58, 18.84], [-9.0, 10.22, 18.84], [-11.41, 6.81, 18.99], [-9.09, 5.16, 18.99], [-5.34, 10.13, 19.0], [-7.97, 12.0, 19.0], [-10.33, 5.88, 20.21], [-5.48, 7.75, 20.24], [-10.17, 11.08, 20.25], [-6.58, 11.17, 20.41], [-7.76, 9.51, 20.42], [-4.15, 9.32, 20.43], [-13.95, 6.02, 20.43], [-9.1, 7.61, 20.51], [-7.85, 11.84, 21.85], [-5.54, 10.19, 21.84], [-14.85, 6.81, 21.89], [-10.34, 8.74, 21.88], [-4.09, 6.82, 21.88], [-11.5, 12.07, 21.86], [-9.08, 10.15, 21.93], [-6.7, 8.46, 21.92], [-9.1, 7.59, 23.18], [-13.9, 5.93, 23.22], [-4.26, 9.33, 23.22], [-7.7, 9.57, 23.11], [-6.57, 11.21, 23.33], [-10.34, 11.19, 23.25], [-5.35, 7.62, 23.23], [-10.25, 5.93, 23.65], [-12.75, 5.25, 24.57], [-5.3, 10.25, 24.52], [-9.05, 4.99, 24.62], [-11.54, 6.72, 24.8], [2.94, 6.77, 7.21], [-11.49, 11.85, 7.2], [-12.39, 10.25, 7.42], [1.74, 5.38, 7.42], [-12.67, 12.79, 8.22], [-12.53, 7.61, 8.68], [-0.71, 4.37, 8.68], [-13.84, 11.14, 8.44], [-14.93, 9.6, 8.88], [-11.47, 9.33, 8.71], [0.56, 5.94, 8.71], [-16.34, 7.61, 8.73], [1.8, 5.01, 10.06], [-12.77, 10.19, 10.06], [-14.86, 6.81, 10.06], [-0.69, 1.91, 10.06], [-11.3, 6.83, 10.05], [-1.86, 5.27, 10.05], [0.56, 3.34, 10.02], [-13.93, 8.47, 10.02], [-16.34, 7.6, 11.42], [0.53, 6.02, 11.5], [-11.39, 9.33, 11.5], [-14.99, 9.51, 11.51], [-13.82, 11.17, 11.49], [-0.52, 4.25, 11.69], [-12.71, 7.76, 11.69], [4.15, 5.87, 11.71], [1.68, 5.17, 12.92], [-12.58, 10.13, 12.92], [-11.5, 11.99, 12.93], [3.07, 6.81, 12.93], [0.66, 3.39, 13.08], [-13.91, 8.58, 13.08], [-0.51, 6.72, 13.09], [-10.39, 8.58, 13.09], [1.73, 2.45, 14.29], [-0.66, 4.34, 14.34], [-12.58, 7.66, 14.34], [-16.24, 7.75, 14.5], [4.31, 6.1, 14.53], [0.66, 5.92, 14.54], [-11.53, 9.42, 14.54], [-13.93, 11.02, 14.61], [-10.31, 8.37, 15.96], [-0.73, 6.72, 15.96], [-12.44, 10.24, 15.96], [1.73, 5.34, 15.96], [0.76, 3.41, 15.96], [-13.93, 8.68, 15.96], [2.98, 6.74, 15.96], [-11.53, 11.88, 15.96], [2.96, 4.19, 17.31], [-11.53, 9.42, 17.38], [0.66, 5.92, 17.38], [4.31, 6.1, 17.39], [0.66, 0.93, 17.42], [-12.58, 7.66, 17.57], [-0.66, 4.34, 17.57], [1.73, 2.45, 17.63], [-10.39, 8.58, 18.83], [-0.51, 6.72, 18.83], [-13.91, 8.58, 18.84], [0.66, 3.39, 18.84], [3.07, 6.81, 18.99], [-11.5, 11.99, 18.99], [-12.58, 10.13, 19.0], [1.68, 5.17, 19.0], [4.15, 5.87, 20.2], [-12.73, 7.75, 20.25], [-0.51, 4.23, 20.24], [-13.82, 11.17, 20.43], [-14.98, 9.51, 20.41], [-11.39, 9.33, 20.44], [0.51, 6.02, 20.44], [-16.33, 7.6, 20.5], [1.77, 5.0, 21.87], [-12.76, 10.16, 21.87], [-0.39, 6.81, 21.89], [-0.67, 1.9, 21.87], [-11.3, 6.83, 21.89], [-1.88, 5.26, 21.9], [0.57, 3.34, 21.89], [-13.92, 8.46, 21.9], [-16.32, 7.61, 23.17], [0.54, 5.93, 23.23], [-11.46, 9.32, 23.25], [-14.93, 9.58, 23.04], [-13.84, 11.1, 23.44], [-0.7, 4.35, 23.29], [-12.56, 7.61, 23.28], [-12.71, 12.68, 23.61], [1.61, 5.52, 24.7], [-12.24, 10.17, 24.74], [-11.49, 11.88, 24.7], [2.99, 6.76, 24.64], [-4.3, 6.77, 7.21], [-1.83, 5.03, 7.2], [-2.74, 3.43, 7.42], [-5.5, 5.38, 7.42], [-3.02, 5.96, 8.22], [1.95, 7.61, 8.68], [-7.95, 4.37, 8.68], [-4.18, 4.31, 8.44], [-5.28, 2.77, 8.88], [-1.82, 2.51, 8.71], [-6.68, 5.94, 8.71], [-1.86, 7.61, 8.73], [-5.44, 5.01, 10.06], [-3.12, 3.37, 10.06], [-0.38, 6.81, 10.06], [-3.1, 8.74, 10.06], [3.18, 6.83, 10.05], [-9.1, 5.27, 10.05], [-6.68, 3.34, 10.02], [0.55, 8.47, 10.02], [-1.86, 7.6, 11.42], [-6.71, 6.02, 11.5], [-1.74, 2.5, 11.5], [-5.34, 2.68, 11.51], [-4.17, 4.34, 11.49], [-7.76, 4.25, 11.69], [1.76, 7.76, 11.69], [-3.09, 5.87, 11.71], [-5.56, 5.17, 12.92], [-2.92, 3.31, 12.92], [-1.85, 5.16, 12.93], [-4.17, 6.81, 12.93], [-6.58, 3.39, 13.08], [-4.26, 1.75, 13.08], [-7.75, 6.72, 13.09], [-0.73, 1.76, 13.09], [-5.51, 2.45, 14.29], [-7.89, 4.34, 14.34], [1.9, 7.66, 14.34], [-1.76, 7.75, 14.5], [-2.92, 6.1, 14.53], [-6.58, 5.92, 14.54], [-1.88, 2.59, 14.54], [-4.28, 4.19, 14.61], [-0.66, 1.55, 15.96], [-7.97, 6.72, 15.96], [-2.78, 3.41, 15.96], [-5.51, 5.34, 15.96], [-6.48, 3.41, 15.96], [-4.28, 1.86, 15.96], [-4.26, 6.74, 15.96], [-1.88, 5.06, 15.96], [-4.28, 4.19, 17.31], [-1.88, 2.59, 17.38], [-6.58, 5.92, 17.38], [-2.92, 6.1, 17.39], [-1.76, 7.75, 17.42], [1.9, 7.66, 17.57], [-7.89, 4.34, 17.57], [-5.51, 2.45, 17.63], [-0.73, 1.76, 18.83], [-7.75, 6.72, 18.83], [-4.26, 1.75, 18.84], [-6.58, 3.39, 18.84], [-4.17, 6.81, 18.99], [-1.85, 5.16, 18.99], [-2.92, 3.31, 19.0], [-5.56, 5.17, 19.0], [-3.09, 5.87, 20.21], [1.77, 7.75, 20.25], [-7.76, 4.24, 20.24], [-4.17, 4.34, 20.43], [-5.34, 2.68, 20.42], [-1.72, 2.49, 20.42], [-6.71, 6.02, 20.43], [-1.87, 7.6, 20.52], [-5.46, 5.0, 21.85], [-3.09, 3.36, 21.87], [-7.62, 6.8, 21.88], [-3.11, 8.73, 21.89], [3.17, 6.83, 21.85], [-9.09, 5.27, 21.87], [-6.69, 3.33, 21.92], [0.54, 8.46, 21.92], [-1.89, 7.59, 23.19], [-6.67, 5.92, 23.22], [-1.81, 2.53, 23.2], [-5.29, 2.75, 23.09], [-4.18, 4.33, 23.42], [-7.93, 4.34, 23.21], [1.96, 7.63, 23.24], [-3.1, 5.94, 23.65], [-5.51, 5.26, 24.61], [-2.66, 3.3, 24.66], [-1.93, 5.07, 24.83], [-4.35, 6.77, 24.66], [-3.86, 6.37, 43.32], [0.04, 1.05, 43.37], [-3.63, 3.65, 42.77], [1.6, 7.63, 42.77], [-3.63, 3.64, 40.01], [-6.91, 3.4, 39.95], [1.6, 7.63, 39.88], [-0.49, 1.42, 39.65], [-0.9, 4.3, 36.97], [-4.2, 4.03, 36.75], [-0.58, 1.47, 36.75], [-7.5, 3.76, 36.54], [-0.57, 1.51, 33.77], [0.95, 8.07, 33.56], [-7.49, 3.8, 33.56], [-4.76, 4.38, 33.34], [-5.19, 7.27, 30.59], [-1.12, 1.88, 30.31], [-4.8, 4.46, 30.36], [0.46, 8.42, 30.29], [-4.88, 4.38, 27.28], [-8.15, 4.22, 27.17], [0.45, 8.36, 27.52], [-1.74, 2.28, 26.92], [-13.51, 8.08, 43.32], [-4.78, 9.58, 43.37], [-8.45, 12.18, 42.77], [-8.06, 9.33, 42.77], [-8.45, 12.17, 40.01], [-11.74, 11.94, 39.95], [-8.05, 9.33, 39.88], [-5.31, 9.95, 39.65], [-10.55, 6.01, 36.97], [-13.85, 5.74, 36.75], [-5.4, 10.0, 36.75], [-12.33, 12.29, 36.54], [-5.4, 10.05, 33.77], [-8.7, 9.77, 33.56], [-12.32, 12.33, 33.56], [-14.42, 6.09, 33.34], [-14.84, 8.97, 30.59], [-5.98, 10.39, 30.27], [-14.42, 6.16, 30.37], [-9.23, 10.12, 30.26], [-14.39, 6.15, 27.46], [4.1, 5.98, 27.18], [-9.32, 10.12, 27.48], [-6.66, 10.65, 26.68], [-6.28, 2.96, 43.32], [2.46, 4.46, 43.37], [-1.21, 7.06, 42.77], [-0.82, 4.22, 42.77], [-1.21, 7.06, 40.01], [-4.5, 6.82, 39.95], [-0.81, 4.22, 39.88], [1.93, 4.84, 39.65], [1.52, 7.71, 36.97], [-1.79, 7.44, 36.75], [1.84, 4.88, 36.75], [-5.09, 7.17, 36.54], [1.84, 4.93, 33.77], [-1.46, 4.65, 33.56], [-5.08, 7.21, 33.56], [-2.35, 7.79, 33.34], [-7.59, 3.85, 30.61], [1.25, 5.24, 30.41], [-2.4, 7.83, 30.39], [-2.01, 5.0, 30.16], [-2.35, 7.93, 27.48], [-5.58, 7.58, 27.1], [-1.98, 5.1, 27.16], [0.83, 5.55, 27.09], [-11.1, 11.49, 43.32], [-7.2, 6.17, 43.37], [-10.87, 8.76, 42.77], [-10.47, 5.92, 42.77], [-10.86, 8.76, 40.01], [-14.15, 8.52, 39.95], [-10.46, 5.92, 39.88], [-7.73, 6.54, 39.65], [-8.14, 9.42, 36.97], [-11.44, 9.15, 36.75], [-7.82, 6.59, 36.75], [-14.74, 8.87, 36.54], [-7.81, 6.63, 33.77], [-11.12, 6.36, 33.56], [-14.73, 8.92, 33.56], [-12.0, 9.5, 33.34], [-12.41, 12.38, 30.61], [-8.4, 6.98, 30.42], [-12.08, 9.54, 30.39], [-11.61, 6.71, 30.16], [-12.16, 9.57, 27.34], [1.51, 2.3, 26.63], [-11.56, 6.74, 27.14], [-8.84, 7.4, 27.12]], "largest_force_eV_per_A": 0.045}, "notes_on_the_results": {"warnings": ["Li₃NbO₄'s bare levels, and so the dipole, are those of its partly filled plane, and may be far from a real surface's. So may the line-up, where the crystals hardly bond.", "In the slab of RbSmSe₂, the elements' potentials have shifted from the bulk's by amounts that differ by 0.44 eV, and their mean places its edges."]}, "run_times": ["structure search with the learned potential PET-MAD and D3 (384 atoms): 1,133 s on 16 vCPUs (AMD EPYC).", "r²SCAN+rVV10 potentials and edges of a bulk crystal in our DFT code, 2 runs (4 to 32 atoms): 5 to 9 s each on 16 vCPUs (AMD EPYC).", "HSE06 band edges of a bulk crystal in our DFT code (32 atoms): 17 s on 60 vCPUs (AMD EPYC).", "HSE06 band edges of a bulk crystal in our DFT code (4 atoms): 21 s on 16 vCPUs (AMD EPYC).", "r²SCAN+rVV10 relaxation of a slab in our DFT code, 6 runs (96 to 384 atoms): 251 to 4,494 s each on 16 vCPUs (AMD EPYC).", "r²SCAN+rVV10 single point of a slab in our DFT code, 2 runs (384 atoms): 374 to 578 s each on 60 vCPUs (Intel Xeon).", "r²SCAN+rVV10 single point of a slab in our DFT code, 3 runs (96 to 288 atoms): 163 to 441 s each on 16 vCPUs (AMD EPYC, Intel Xeon)."]}